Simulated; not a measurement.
{"material": "F-43m CdS(111)A on P-62m CaAgP(10-10)", "family": "junctions of semiconductors and insulators", "design": {"substrate": "CaAgP", "film": "CdS F-43m", "fit": 1}, "method": "One abrupt interface between two stoichiometric slabs in vacuum, at 0 K, with the film strained to the substrate. Indices are on the axes of each space group's standard setting. Each crystal was relaxed beforehand in r²SCAN+rVV10 in VASP. The learned potential PET-MAD ranked its faces and endings, and with D3 chose the arrangement, and but for magnetic metals and some other magnets set the film's thinning and inner displacements and each slab's far face, which DFT holds as they are. r²SCAN+rVV10 in our DFT code (PAW, 480 eV, dipole correction) relaxed up to 6 Å on each side of the interface, and the same atoms of each slab alone, for up to three pairs of endings. The values are those of the pair with the highest work of separation less the cost of its two cuts, which is the potential's less what the bare slabs gain in DFT. Band edges are those of the unstrained bulk crystals in HSE06, plus any spin–orbit shift from r²SCAN in VASP, lined up by the atoms' potentials in each slab's middle, and followed to the interface along any field there.", "check_against_measurements": {"summary": "The valence offsets were compared with published measurements on 103 pairs, whatever face was measured, and the conduction offsets on 40, many of them derived from measured gaps. They were 0.91 and 0.93 eV off (root mean square). Half of the valence offsets were within 0.38 eV, but 19 missed by over 1 eV, and the worst by 3.9 eV. Sorted afterwards, those with a face that is said to be made neutral by a partly filled plane, or with a warning of a field, did no better than predicting no change, and those with a gap of over 6 eV were about 1.2 eV off. The work and the dipole are unchecked. About a fifth of the library was added after this comparison: most of its magnets, ordered alloys and semimetals, every crystal of over 24 atoms, and those with Pr, Nd or a noble gas.", "properties": {"valence offset": {"bar": "missed, with a mean error in a change of 0.92 eV, against a bar of 0.35 and 1.76 for predicting no change", "least_change_taken_as_resolved": "0.95 eV"}, "conduction offset": {"bar": "missed, with a mean error in a change of 0.70 eV, against a bar of 0.35 and 1.42 for predicting no change", "least_change_taken_as_resolved": "0.95 eV"}}}, "known_limit": "Our DFT code often warns that a k-mesh, which is shifted off Γ, lacks the crystal's symmetry. For 107 bulk crystals with that warning, the HSE06 gaps were within 0.1 eV of VASP's. Its effect on the slabs is untested.", "warnings": ["Nothing tests how far the two crystals would react in time, or whether this interface could be grown. Other faces, endings or oxygen contents can give very different values."], "caution": "Some of these results are doubtful; see the notes after them.", "substrate": {"formula": "CaAgP", "space_group": "P-62m", "lattice_lengths_A": [7.004, 7.004, 4.173], "face": "(10-10)", "cells_in_the_ending": 1, "outer_planes_before_relaxing": "Ca, P at 0.5 Å, Ag at 1.0 Å, CaAgP at 2.5 Å", "on_the_relaxed_bare_face": "each element's outermost atom lies at a depth of 0.0 Å for Ca, 0.5 Å for P and 1.1 Å for Ag", "hse06_gap_eV": 0.14, "r2scan_rvv10_gap_without_spin_orbit_coupling_eV": 0.08, "spin_orbit_coupling_included": true, "bare_ionisation_energy_eV": 2.54, "bare_electron_affinity_eV": 2.4}, "film": {"formula": "CdS", "space_group": "F-43m", "lattice_lengths_A": [5.862, 5.862, 5.862], "face": "(111)A", "cells_in_the_ending": 4, "outer_planes_before_relaxing": "Cd₃, S₄ at 0.8 Å", "on_the_relaxed_bare_face": "each element's outermost atom lies at a depth of 0.0 Å for Cd and 0.1 Å for S", "note": "The lattice lengths are the unstrained crystal's, and the bare levels the strained film's.", "hse06_gap_eV": 2.11, "r2scan_rvv10_gap_without_spin_orbit_coupling_eV": 1.5, "spin_orbit_coupling_included": true, "bare_ionisation_energy_eV": 5.84, "bare_electron_affinity_eV": 3.73}, "fit": "4 cells of CdS(111)A on 2 of CaAgP(10-10), with [10-1] along [1-213], in 58.5 Å² and 128 atoms; the film is strained by +0.7% and −2.4% in the plane and +0.9% along its normal", "values": {"valence_offset_eV": -1.99, "conduction_offset_eV": -0.02, "work_of_separation_J_per_m2": 1.33, "shortest_distance_across_A": 2.7, "interface_dipole_eV": 1.31, "alignment": "between types I and II, as the two conduction edges are nearly level"}, "standard_errors": {"work_of_separation_J_per_m2": 0.01, "valence_offset_eV": 0.26, "conduction_offset_eV": 0.26, "interface_dipole_eV": 0.2, "shortest_distance_across_A": 0.07}, "definitions": {"valence_offset_eV": "The film's valence edge less the substrate's.", "conduction_offset_eV": "The film's conduction edge less the substrate's.", "work_of_separation_J_per_m2": "The energy to part the interface into two relaxed slabs, with the film still strained.", "shortest_distance_across_A": "The shortest distance between an atom of the substrate and one of the film.", "interface_dipole_eV": "How far joining raises the film's levels against the substrate's, from where a common vacuum level puts them.", "standard_errors": "Rough allowances for tied endings, a field in a slab, charge in r²SCAN's bands or a semimetal's gap on the k-mesh. They aren't statistical, and leave out the method's own error."}, "search": ["the learned potential PET-MAD, with D3's dispersion, relaxed 96 placings of 6 pairs of endings, and has a work of separation of 1.42 J/m² for this one", "CaAgP ends, before relaxing and in one cell of its face, in Ca, P at 0.5 Å, Ag at 1.0 Å, CaAgP at 2.5 Å", "CdS(111)A is made neutral by a partly filled outer plane, and ends, before relaxing and in 4 cells of its face, in Cd₃, S₄ at 0.8 Å"], "other_endings": ["in the same DFT with CaAgP ending in Ag, P at 0.5 Å, Ca at 1.0 Å, Ca at 2.0 Å and CdS ending in S, Cd₄ at 2.5 Å, which ranks 0.03 J/m² behind: valence offset −1.67 eV, conduction offset +0.30 eV, dipole +1.26 eV and work of separation 1.36 J/m², with a bare ionisation energy of 3.70 eV for CaAgP, a bare ionisation energy of 6.64 eV for CdS and S–Ag nearest across (its joined cell's furthest atom, of S, moved 0.93 Å; less sure, for a field in a slab, next to no gap in the joined cell and a rearranged bare slab)", "in the same DFT with CaAgP ending in Ag, P at 0.5 Å, Ca at 1.0 Å, Ca at 2.0 Å, which ranks 0.14 J/m² behind: valence offset −2.30 eV, conduction offset −0.33 eV, dipole −0.16 eV and work of separation 1.21 J/m², with a bare ionisation energy of 3.70 eV for CaAgP and Cd–P nearest across (its joined cell's furthest atom, of Cd, moved 0.99 Å; less sure, for a field in a slab and charge in r²SCAN's own bands)", "another pair of endings ties with the first, in this ranking or in the potential's alone, so its values could have come first"], "bonding": "shortest distance across 2.70 Å (Cd–P, the film's atom first); contacts within 1.17 times their covalent radii and 0.7 Å of both atoms' shortest: Cd–P 5.1 per nm² at 2.70–2.82 Å, S–Ag 1.7 per nm² at 2.76 Å, S–Ca 10.3 per nm² at 2.76–3.15 Å, Cd–Ag 6.8 per nm² at 2.95–3.24 Å, Cd–Ca 5.1 per nm² at 3.25–3.44 Å", "structure": {"cell_A": [[4.173, 7.004, 0.0], [-4.173, 7.004, 0.0], [0.0, 0.0, 60.48]], "symbols": "Ca P Ag Ca Ag P Ag P Ca Ca P Ag Ca Ag P Ag P Ca Ca P Ag Ca Ag P Ag P Ca Ca P Ag Ca Ag P Ag P Ca Ca P Ag Ca Ag P Ag P Ca Ca P Ag Ca Ag P Ag P Ca Ca P Ag Ca Ag P Ag P Ca Ca P Ag Ca Ag P Ag P Ca Cd S S S S Cd Cd Cd Cd S S S S Cd Cd Cd Cd S S S S Cd Cd Cd Cd S S S S Cd Cd Cd Cd S S S S Cd Cd Cd Cd S S S S Cd Cd Cd Cd S S S S Cd Cd Cd", "substrate_atoms": 72, "positions_from_the_learned_potential_A": [[-0.0, 1.84, 6.77], [2.08, 7.1, 7.23], [2.08, 4.63, 7.86], [-0.0, 6.44, 9.18], [-2.09, 8.78, 9.25], [0.0, 3.51, 9.15], [2.09, 4.39, 10.76], [-2.09, 7.02, 11.27], [0.0, 2.06, 11.72], [-0.0, 5.56, 12.78], [-2.09, 10.51, 13.26], [-2.09, 7.88, 13.76], [-0.0, 2.89, 15.28], [2.09, 5.25, 15.28], [0.0, 7.0, 15.28], [-2.09, 7.88, 16.8], [2.09, 3.5, 17.3], [-0.0, 5.56, 17.78], [0.0, 2.06, 18.84], [2.09, 7.0, 19.32], [2.09, 4.38, 19.82], [0.0, 6.39, 21.34], [-2.09, 8.75, 21.34], [0.0, 3.5, 21.34], [2.09, 4.38, 22.87], [-2.09, 7.0, 23.37], [0.0, 2.06, 23.85], [0.01, 5.55, 24.9], [-2.09, 10.49, 25.34], [-2.09, 7.86, 25.85], [-0.02, 2.93, 27.38], [2.08, 5.24, 27.4], [4.12, 6.97, 27.45], [-2.08, 7.92, 28.71], [-2.09, 10.44, 29.27], [0.08, 5.52, 30.18], [-0.0, 8.85, 6.77], [-2.09, 7.1, 7.23], [-2.09, 4.63, 7.86], [-0.0, 13.44, 9.18], [2.08, 8.78, 9.25], [0.0, 10.51, 9.15], [-2.09, 4.39, 10.76], [2.09, 7.02, 11.27], [-0.0, 9.06, 11.72], [-0.0, 12.56, 12.78], [2.09, 10.51, 13.26], [2.09, 7.88, 13.76], [-0.0, 9.89, 15.28], [-2.09, 5.25, 15.28], [0.0, 14.01, 15.28], [2.09, 7.88, 16.8], [-2.09, 3.5, 17.3], [-0.0, 12.56, 17.78], [0.0, 9.06, 18.84], [-2.09, 7.0, 19.32], [-2.09, 4.38, 19.82], [0.0, 13.4, 21.34], [2.09, 8.75, 21.34], [0.0, 10.51, 21.34], [-2.09, 4.38, 22.87], [2.09, 7.0, 23.37], [0.0, 9.06, 23.85], [-0.01, 12.55, 24.9], [-2.09, 3.52, 25.35], [2.08, 7.89, 25.87], [0.02, 9.93, 27.4], [-2.09, 5.3, 27.43], [0.06, 6.97, 27.45], [2.11, 8.07, 28.87], [-2.09, 3.59, 29.34], [-0.18, 12.54, 30.18], [-0.2, 1.57, 53.71], [-0.21, 3.84, 52.45], [-2.44, 7.51, 52.39], [2.02, 7.52, 52.4], [-0.21, 10.93, 52.74], [2.0, 5.02, 51.7], [-0.22, 8.68, 51.7], [-0.22, 1.66, 50.99], [-2.42, 5.01, 51.7], [1.89, 5.02, 49.09], [-0.2, 8.52, 49.09], [-0.2, 1.52, 48.63], [-2.29, 5.02, 49.09], [-0.2, 13.15, 48.13], [1.89, 9.65, 48.13], [-2.29, 9.65, 48.13], [-0.2, 6.15, 48.13], [-0.2, 13.19, 45.59], [1.89, 9.69, 45.59], [-2.29, 9.69, 45.59], [-0.2, 6.18, 45.59], [-2.29, 7.32, 44.71], [-0.2, 3.81, 44.71], [-0.2, 10.82, 44.71], [1.89, 7.32, 44.71], [-2.29, 7.35, 42.18], [-0.2, 3.85, 42.18], [-0.2, 10.85, 42.18], [1.89, 7.35, 42.18], [-0.2, 8.48, 41.3], [1.89, 4.98, 41.3], [-2.29, 4.98, 41.3], [-0.2, 1.48, 41.3], [-0.2, 8.52, 38.77], [1.89, 5.02, 38.77], [-2.29, 5.02, 38.77], [-0.2, 1.51, 38.77], [1.89, 9.65, 37.89], [-0.2, 13.15, 37.89], [-0.2, 6.15, 37.89], [-2.29, 9.65, 37.89], [1.9, 9.46, 35.35], [-0.22, 13.22, 35.3], [-0.19, 6.19, 35.3], [-2.26, 9.42, 35.41], [-0.15, 3.72, 34.91], [-2.29, 7.16, 34.2], [1.88, 7.15, 34.12], [-0.21, 10.74, 34.89], [0.21, 3.89, 32.41], [-2.25, 7.08, 31.57], [1.86, 7.36, 31.51], [-0.38, 10.91, 32.38], [-0.3, 8.92, 30.83], [0.17, 2.04, 30.68], [-2.17, 3.96, 32.01]], "relaxed_positions_A": [[-0.0, 1.84, 6.77], [2.08, 7.1, 7.23], [2.08, 4.63, 7.86], [-0.0, 6.44, 9.18], [-2.09, 8.78, 9.25], [0.0, 3.51, 9.15], [2.09, 4.39, 10.76], [-2.09, 7.02, 11.27], [0.0, 2.06, 11.72], [0.0, 5.56, 12.78], [-2.09, 10.51, 13.26], [-2.09, 7.88, 13.76], [0.0, 2.89, 15.28], [2.09, 5.25, 15.28], [0.0, 7.0, 15.28], [-2.09, 7.88, 16.8], [2.09, 3.5, 17.3], [0.0, 5.56, 17.78], [0.0, 2.06, 18.84], [2.09, 7.0, 19.32], [2.09, 4.38, 19.82], [0.0, 6.39, 21.34], [-2.09, 8.75, 21.34], [0.0, 3.5, 21.34], [2.09, 4.38, 22.87], [-2.09, 7.0, 23.37], [0.0, 2.06, 23.85], [0.01, 5.56, 24.91], [-2.09, 10.49, 25.35], [-2.08, 7.86, 25.83], [-0.02, 2.91, 27.38], [2.08, 5.24, 27.39], [4.12, 6.96, 27.47], [-2.07, 7.9, 28.72], [-2.1, 10.44, 29.27], [0.09, 5.5, 30.18], [-0.0, 8.85, 6.77], [-2.09, 7.1, 7.23], [-2.09, 4.63, 7.86], [-0.0, 13.44, 9.18], [2.08, 8.78, 9.25], [0.0, 10.51, 9.15], [-2.09, 4.39, 10.76], [2.09, 7.02, 11.27], [0.0, 9.06, 11.72], [0.0, 12.56, 12.78], [2.09, 10.51, 13.26], [2.09, 7.88, 13.76], [0.0, 9.89, 15.28], [-2.09, 5.25, 15.28], [0.0, 14.01, 15.28], [2.09, 7.88, 16.8], [-2.09, 3.5, 17.3], [0.0, 12.56, 17.78], [0.0, 9.06, 18.84], [-2.09, 7.0, 19.32], [-2.09, 4.38, 19.82], [0.0, 13.4, 21.34], [2.09, 8.75, 21.34], [0.0, 10.51, 21.34], [-2.09, 4.38, 22.87], [2.09, 7.0, 23.37], [0.0, 9.06, 23.85], [-0.01, 12.56, 24.91], [-2.09, 3.52, 25.37], [2.09, 7.9, 25.86], [0.01, 9.91, 27.4], [-2.09, 5.29, 27.42], [0.06, 6.96, 27.46], [2.13, 8.05, 28.87], [-2.1, 3.59, 29.35], [-0.2, 12.52, 30.18], [-0.19, 1.56, 53.73], [-0.19, 3.83, 52.47], [-2.43, 7.5, 52.41], [2.03, 7.51, 52.43], [-0.2, 10.92, 52.76], [2.01, 5.01, 51.73], [-0.2, 8.68, 51.72], [-0.21, 1.65, 51.02], [-2.41, 5.0, 51.73], [1.9, 5.01, 49.12], [-0.19, 8.51, 49.12], [-0.19, 1.51, 48.65], [-2.28, 5.01, 49.12], [-0.19, 13.14, 48.15], [1.9, 9.64, 48.15], [-2.27, 9.64, 48.15], [-0.19, 6.14, 48.15], [-0.19, 13.18, 45.62], [1.9, 9.68, 45.62], [-2.27, 9.68, 45.62], [-0.19, 6.17, 45.62], [-2.27, 7.31, 44.74], [-0.19, 3.8, 44.74], [-0.19, 10.81, 44.74], [1.9, 7.31, 44.74], [-2.27, 7.34, 42.2], [-0.19, 3.84, 42.2], [-0.19, 10.84, 42.2], [1.9, 7.34, 42.2], [-0.19, 8.47, 41.32], [1.9, 4.97, 41.32], [-2.27, 4.97, 41.32], [-0.19, 1.47, 41.32], [-0.19, 8.51, 38.79], [1.9, 5.01, 38.79], [-2.27, 5.01, 38.79], [-0.19, 1.5, 38.79], [1.9, 9.64, 37.91], [-0.19, 13.14, 37.91], [-0.19, 6.14, 37.91], [-2.27, 9.64, 37.91], [1.91, 9.45, 35.38], [-0.21, 13.21, 35.34], [-0.19, 6.18, 35.34], [-2.25, 9.4, 35.44], [-0.15, 3.71, 34.91], [-2.28, 7.14, 34.21], [1.88, 7.13, 34.13], [-0.21, 10.73, 34.9], [0.21, 3.88, 32.43], [-2.25, 7.06, 31.6], [1.87, 7.35, 31.53], [-0.38, 10.9, 32.41], [-0.3, 8.93, 30.83], [0.18, 2.03, 30.71], [-2.17, 3.99, 32.02]], "largest_force_eV_per_A": 0.034}, "notes_on_the_results": {"warnings": ["The slab of CdS carries a field, by which its levels are put 0.24 eV lower at the interface than in its middle. The values are less sure for that.", "CdS's bare levels, and so the dipole, are those of its partly filled plane, and may be far from a real surface's. So may the line-up, where the crystals hardly bond.", "In r²SCAN's narrower gaps the two crystals' bands overlap, so charge that passes between them may make the offsets too small.", "The joined cell has rearranged, moving an atom of Cd in CdS by 1.4 Å, and another search could end elsewhere."]}, "run_times": ["structure search with the learned potential PET-MAD and D3 (128 atoms): 545 s on 16 vCPUs (AMD EPYC).", "r²SCAN+rVV10 potentials and edges of a bulk crystal in our DFT code, 2 runs (2 to 9 atoms): 7 to 13 s each on 16 vCPUs (AMD EPYC, Intel Xeon).", "HSE06 band edges of a bulk crystal in our DFT code, 2 runs (2 to 9 atoms): 7 to 9 s each on 16 vCPUs (AMD EPYC, Intel Xeon).", "r²SCAN+rVV10 relaxation of a slab in our DFT code, 7 runs (56 to 128 atoms): 23 to 391 s each on 16 vCPUs (AMD EPYC, Intel Xeon).", "r²SCAN+rVV10 single point of a slab in our DFT code, 7 runs (56 to 128 atoms): 68 to 327 s each on 16 vCPUs (AMD EPYC, Intel Xeon)."]}